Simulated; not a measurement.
{"reaction": "Rh(CH2CHCH2)3 + Al(N(CH3)2)3 → Rh(CH2CHCH2)2(N(CH3)2) + Al(CH2CHCH2)(N(CH3)2)2", "what": "Exchange of ligands in the gas: CH2CHCH2 on Rh changes places with N(CH3)2 on the Al of Al(N(CH3)2)3.", "abbreviations": {"CH2CHCH2": "allyl"}, "about": "One reaction of two uncharged molecules in the gas. The first is a precursor for atomic layer or chemical vapour deposition, a fragment of one or the product of its earlier exchanges, and the other a co-reactant, etchant, by-product or radical that it may meet. Such reactions run where doses overlap, and are only analogues of those on a surface. The reaction was listed by rule, so the same pair may react faster in another way, and its molecules may never have been made. Each is taken as a monomer, though some, such as BH3 and many of Al's, dimerise. Formulas show which atoms are joined, and no multiple bonds.", "method": {"program": "PySCF 2.15.1, in Gaussian basis sets with density fitting. Elements beyond Kr have scalar-relativistic core potentials, and lighter ones no relativity.", "search": "The learned potential OrbMol-v2 searched each molecule's shapes, conformers and spins. It sought the path from random guesses with the bonds half made, and by drawing the free molecules together, and followed each saddle down on both sides. Isomers of one complex are taken to interconvert freely.", "structures": "The lowest few forms of each molecule and the lowest path's saddles were relaxed in ωB97X-D3(BJ), in def2-TZVP with def2-SVP on C and H. So were that path's intermediates, and the reactants' complex and the deepest one where the potential binds them by over 34 kJ/mol, in one whole spin. That functional also gave the harmonic vibrations (by finite differences), the dipoles, the Mayer bond orders and the Hirshfeld charges, whose free atoms are spherical, spin-restricted Hartree–Fock ones.", "energies": "Single points on those structures in def2-TZVPD, with no counterpoise correction. ωB97M-V is the main method, and each molecule has the spin that is lowest in it. Open shells are unrestricted, and so is a singlet saddle, pair's complex or molecule with a partly filled d shell, where ωB97X-D3(BJ) finds that lower. Those states were tested for stability only in that functional, from which the others start. The d⁰ molecules of Cr, Ru and Os were tested too, unless a doubt says otherwise, but are taken as open shells only where all four functionals prefer that by 8 kJ/mol or more, since exact exchange favours it. Other singlet molecules are restricted and untested. r²SCAN has no exact exchange, and usually puts barriers too low. Spin–orbit coupling is left out, but for the levels of free O, OH and halogen atoms, which are from separate first-order PBE0 runs in our DFT code.", "thermal_terms": "Ideal gases at 1 bar, of rigid rotors with unscaled harmonic vibrations, each in one conformer. The entropy of modes under about 100 cm⁻¹ is damped by Grimme's formula. All the methods share these terms.", "rates": "Transition-state theory from the free reactants over each saddle, with Eckart's tunnelling. That is in series with their meeting, as hard spheres 5 Å across, and with the products' parting, by detailed balance with such a meeting (or for a single product, with its falling apart at kT/h). They're forward rates, in the limit of high pressure, with any complex in a steady state. An error of 10 kJ/mol changes one eightfold at 300 °C. The shared entropies' error can be tenfold too, and isn't in the spread."}, "known_errors": ["Against measurements on small molecules, ωB97M-V missed three of our five marks. Its reaction enthalpies are off by 7 kJ/mol on average (8%) in 27 cases with no transition metal, which passed, and by 20 (24%) in 14 with one, which missed. Its 16 rates of abstraction are off threefold on average, which passed. Its 12 other rates are off twentyfold, and their changes between like cases by 106%, which missed. The worst are its only two of transition metals: Ti(NMe2)4 with NH3 is ten million times too slow, for no known reason, and Fe(CO)4 with H2, which changes spin, 20,000 times too fast. Its 20 activation energies are off by 7 kJ/mol (42%), which missed. In that order CCSD(T), which lacks that Ti case, is off by 6%, 16%, elevenfold, eightfold and 21%. Four more cases have no calculated rate. Nearly all the rates are of silanes and germanes, and none is of Mo, W, Ru, Rh or Ir, nor of an exchange between centres, a silylation, an addition to an oxo or a transfer of O.", "In 47 random cases with a rate, most of them small, a separate search from other random starts gave one over ten times higher in 1 (2%), by 300,000 times, and over ten times lower in 2.", "DFT refines only the potential's lowest saddle for a stage, unless that fails. "], "molecules": {"Rh(CH2CHCH2)3": {"spin": "singlet", "reacting_bonds": ["Rh–C 2.13 Å, order 0.49; summed over that group's 3 donor atoms, 1.77"], "charges_e": ["Rh +0.39"], "dipole_D": 0.42, "symmetry_number": 1}, "Al(N(CH3)2)3": {"spin": "singlet", "reacting_bonds": ["Al–N 1.78 Å, order 1.11"], "charges_e": ["Al +0.58"], "dipole_D": 0.0, "symmetry_number": 6}, "Rh(CH2CHCH2)2(N(CH3)2)": {"spin": "singlet", "reacting_bonds": ["Rh–N 1.98 Å, order 0.66"], "charges_e": ["Rh +0.40"], "dipole_D": 1.62, "symmetry_number": 1}, "Al(CH2CHCH2)(N(CH3)2)2": {"spin": "singlet", "reacting_bonds": ["Al–C 1.96 Å, order 0.99; summed over that group's 3 donor atoms, 1.14"], "charges_e": ["Al +0.56"], "dipole_D": 0.84, "symmetry_number": 1}}, "reaction_enthalpy_at_298_K_kJ_mol": {"ωB97M-V": 159.0, "PW6B95-D3(BJ)": 151.3, "PBE0-D3(BJ)": 149.4, "r²SCAN-D4": 141.7, "range": "17.3 kJ/mol, 12% of their mean size", "signs": "agree"}, "of_which_zero_point_kJ_mol": -5.3, "reaction_entropy_at_298_K_J_mol_K": 37.7, "ωB97M-V_reaction_free_energy_at_1_bar_kJ_mol": {"100 °C": 145.6, "200 °C": 142.8, "300 °C": 140.0, "400 °C": 137.4}, "paths": [{"whole_spin": "singlet", "tries": 124, "path": "The lowest found. A lower one may exist.", "stages": [{"saddle_between": "the reactants' complex and an intermediate with both the old and the new bonds, by descents in DFT", "imaginary_mode_cm-1": "61i", "enthalpy_over_the_free_reactants_at_298_K_kJ_mol": {"ωB97M-V": 57.4, "PW6B95-D3(BJ)": 50.8, "PBE0-D3(BJ)": 51.5, "r²SCAN-D4": 52.7, "range": "6.6 kJ/mol, 12% of their mean size", "signs": "agree"}, "of_which_zero_point_kJ_mol": -1.9, "entropy_at_298_K_J_mol_K": -178.6, "parting": ["Rh–C 2.09 Å, order 0.76; summed over that group's 3 donor atoms, 0.95", "Al–N 1.79 Å, order 1.07"], "forming": ["Rh–N 3.90 Å, order 0.00", "Al–C 2.68 Å, order 0.31; summed over that group's 3 donor atoms, 0.35"], "charge_on_the_first_reactants_atoms_e": 0.11, "structure_Å": "Rh 0.00 0.00 0.00; C -0.66 1.02 1.83; H -0.32 0.39 2.66; H -0.44 2.09 1.93; C -1.72 0.61 1.01; H -2.34 1.34 0.48; C -1.77 -0.79 0.68; H -2.50 -1.12 -0.06; H -1.56 -1.53 1.46; C 0.92 -1.65 -1.04; H 0.23 -2.49 -0.85; H 1.22 -1.54 -2.08; C 1.82 -1.23 -0.03; H 2.68 -0.62 -0.32; C 1.42 -1.21 1.31; H 2.05 -0.73 2.06; H 0.71 -1.96 1.69; C -0.95 0.56 -1.78; H -2.05 0.53 -1.69; H -0.62 -0.03 -2.64; C -0.40 1.91 -1.75; H -0.93 2.64 -1.12; C 0.72 2.34 -2.37; H 1.24 1.71 -3.10; H 1.01 3.40 -2.33; Al 3.13 2.50 -1.19; C 1.85 3.97 0.87; H 0.95 3.68 1.45; H 2.41 4.69 1.50; H 1.49 4.52 -0.01; N 2.64 2.83 0.50; C 3.02 2.03 1.64; H 3.69 2.58 2.33; H 3.56 1.12 1.31; H 2.14 1.70 2.22; C 3.64 3.68 -3.69; H 4.52 4.21 -4.11; H 3.77 2.61 -3.92; H 2.75 4.03 -4.24; N 3.53 3.88 -2.26; C 3.45 5.28 -1.91; H 3.49 5.42 -0.82; H 2.53 5.77 -2.28; H 4.30 5.85 -2.34; C 5.19 0.69 -1.00; H 6.01 0.82 -1.74; H 5.38 1.40 -0.17; H 5.29 -0.33 -0.58; N 3.88 0.90 -1.58; C 3.66 0.04 -2.72; H 4.41 0.21 -3.53; H 3.74 -1.03 -2.44; H 2.67 0.19 -3.16"}, {"no_barrier": "On the potential the free products can fall together into an intermediate with both the old and the new bonds with no barrier. ωB97X-D3(BJ) single points at 23 places on that approach, from +12 to -197 kJ/mol over those molecules in their lowest spins, show none over 4 kJ/mol, though one between two of them wouldn't show, and that functional and basis tend to bind more than ωB97M-V does."}], "lowest_complexes_found": [{"what": "the products' complex", "enthalpy_over_the_free_reactants_at_298_K_kJ_mol": {"ωB97M-V": -81.9, "PW6B95-D3(BJ)": -79.3, "PBE0-D3(BJ)": -73.5, "r²SCAN-D4": -69.6, "range": "12.3 kJ/mol, 16% of their mean size", "signs": "agree"}, "entropy_at_298_K_J_mol_K": -220.3, "parting": ["Rh–C 4.06 Å, order 0.00", "Al–N 1.91 Å, order 0.69"], "forming": ["Rh–N 2.21 Å, order 0.36", "Al–C 2.00 Å, order 1.04; summed over that group's 3 donor atoms, 1.17"], "other_bonds_between_the_two": ["Rh–N 2.21 Å, order 0.34"], "charge_on_the_first_reactants_atoms_e": 0.03}, {"what": "an intermediate with both the old and the new bonds", "enthalpy_over_the_free_reactants_at_298_K_kJ_mol": {"ωB97M-V": -40.4, "PW6B95-D3(BJ)": -38.9, "PBE0-D3(BJ)": -34.8, "r²SCAN-D4": -33.4, "range": "7.0 kJ/mol, 19% of their mean size", "signs": "agree"}, "entropy_at_298_K_J_mol_K": -221.1, "parting": ["Rh–C 2.35 Å, order 0.47; summed over that group's 3 donor atoms, 0.64", "Al–N 1.96 Å, order 0.60"], "forming": ["Rh–N 2.21 Å, order 0.37", "Al–C 2.03 Å, order 0.91; summed over that group's 3 donor atoms, 1.01"], "charge_on_the_first_reactants_atoms_e": 0.18}, {"what": "the reactants' complex", "enthalpy_over_the_free_reactants_at_298_K_kJ_mol": {"ωB97M-V": -36.2, "PW6B95-D3(BJ)": -35.3, "PBE0-D3(BJ)": -32.7, "r²SCAN-D4": -30.0, "range": "6.2 kJ/mol, 18% of their mean size", "signs": "agree"}, "entropy_at_298_K_J_mol_K": -186.7, "parting": ["Rh–C 2.13 Å, order 0.49; summed over that group's 3 donor atoms, 1.77", "Al–N 1.78 Å, order 1.11"], "forming": ["Rh–N 4.65 Å, order 0.00", "Al–C 3.62 Å, order 0.05"], "charge_on_the_first_reactants_atoms_e": 0.0}]}], "rates": {"°C": [100, 200, 300, 400], "log10_rate_constant_cm3_per_molecule_and_s": {"ωB97M-V": [-30.0, -25.3, -22.3, -20.5], "PW6B95-D3(BJ)": [-28.9, -24.5, -21.6, -20.0], "PBE0-D3(BJ)": [-28.7, -24.3, -21.5, -20.0], "r²SCAN-D4": [-27.6, -23.4, -21.0, -20.0], "range": [2.4, 1.9, 1.3, 0.5]}, "ωB97M-V_log10_chance_per_collision": [-20.4, -15.8, -12.8, -11.0], "ωB97M-V_limited_at_300_°C_by": "the products' parting, so this is only a ceiling, and the need to line up can make the real rate far lower", "ωB97M-V_tunnelling_factor_at_the_highest_saddle": [1.0, 1.0, 1.0, 1.0]}, "run_times": ["search over shapes, conformers and spins, with the learned potential OrbMol-v2, 4 runs (25 to 28 atoms): 123 to 241 s each on 16 vCPUs (AMD EPYC).", "ωB97X-D3(BJ) relaxations and vibrations, and single points in four functionals, in PySCF, 2 runs (25 to 27 atoms): 2,402 to 3,014 s each on 8 vCPUs (AMD EPYC).", "ωB97X-D3(BJ) relaxations and vibrations, and single points in four functionals, in PySCF, 2 runs (26 to 28 atoms): 1,302 to 4,462 s each on 16 vCPUs (AMD EPYC).", "search for a reaction's path, with the learned potential OrbMol-v2 (53 atoms): 3,277 s on 16 vCPUs (Intel Xeon).", "ωB97X-D3(BJ) saddle search and vibrations, and single points in four functionals, in PySCF (53 atoms): 47,151 s on 32 vCPUs (Intel Xeon).", "ωB97X-D3(BJ) single points along a path, in PySCF (53 atoms): 3,740 s on 32 vCPUs (AMD EPYC).", "ωB97X-D3(BJ) relaxation of a complex, its vibrations, and single points in four functionals, in PySCF, 3 runs (53 atoms): 23,179 to 29,777 s each on 32 vCPUs (AMD EPYC)."]}